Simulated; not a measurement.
{"formula": "Ca10(AsO4)6S", "space_group": "P-3", "property": "orbital make-up of the electronic states", "method": {"name": "r²SCAN, with Löwdin's projections of the states", "program": "our DFT code", "known_error": "In our tests on 61 crystals, our DFT code and VASP agreed within 0.05 eV on a centre and 1 point on a share nine times in ten, but another choice of orbitals often changes a share by 10 to 60% of itself, and typically moves a centre by 0.1 eV, or by 0.3 for an early metal's d and 0.7 for a metal's p."}, "notes": ["Our DFT code projects the states on free atoms' orbitals, made orthogonal by Löwdin's method, and our own script averages over energy, so counts and shares are approximate.", "A shell's centre is the mean energy of the middle 80% of its filled states, over all its element's atoms, and its marks are the means around their 10% and 90% points. Its count includes its share of the bonds, so a formally empty shell has one too.", "What a shell has below the lowest energy that is counted, as in the 2s bands of N, O and F, is left out, so its count can be short.", "Energies are from the valence-band top, and states are counted down to −12 eV, or −17 for As 4s. A shell may have gaps between its marks, so its centre is a mean and needn't be a level. Weight in a distant band can pull a mark far out, and the centre too.", "The shares of the highest filled and the lowest empty state are means over any states that are degenerate with them. Those within 0.3 eV can differ, since a flatter band nearby can outweigh that state.", "The empty d shell of Ca is projected on for the shares, and not for the counts.", "The d shell of Ca is wide enough to take in part of the neighbours' states, so its weight in the filled states can be too high.", "The remaining notes are on the crystal's structure and ground state.", "The gap in r²SCAN is typically 20 to 30% too narrow, by our tests."], "caution": "Some of these results are doubtful; see the notes after them.", "structure": {"cell": {"a": 9.72, "c": 6.968}, "sites": [["Ca", "2d", "1/3", "2/3", 0.0007], ["Ca", "2d", "1/3", "2/3", 0.5165], ["Ca", "6g", 0.017, 0.2576, 0.7466], ["As", "6g", 0.0246, 0.3986, 0.2511], ["O", "6g", 0.0695, 0.2911, 0.4031], ["O", "6g", 0.1019, 0.3989, 0.0352], ["O", "6g", 0.1154, 0.5936, 0.3126], ["O", "6g", 0.1751, 0.689, 0.7493], ["S", "1a", 0, 0, 0]], "relaxed_in": "r²SCAN", "starting_structure": "a guess, made by putting other elements into another crystal's structure, and relaxing or resizing it with learned potentials"}, "values": {"filled_shells": {"As 4s": {"electrons_per_atom": 0.5, "centre_eV": -8.8, "lower_mark_eV": -9.0, "upper_mark_eV": -8.6}, "As 4p": {"electrons_per_atom": 1.2, "centre_eV": -5.38, "lower_mark_eV": -5.9, "upper_mark_eV": -4.3}, "O 2p": {"electrons_per_atom": 5.1, "centre_eV": -3.07, "lower_mark_eV": -6.0, "upper_mark_eV": -1.6}, "S 3p": {"electrons_per_atom": 5.4, "centre_eV": -0.19, "lower_mark_eV": -1.1, "upper_mark_eV": 0.0}}, "shares_within_0.3_eV_of_the_valence_band_top_percent": {"S 3p": 76, "O 2p": 12, "Ca 3d": 8, "the rest": 4}, "shares_within_0.3_eV_of_the_conduction_band_bottom_percent": {"O 2p": 15, "As 4s": 12, "Ca 3d": 7, "As 4p": 1, "the rest": 65}, "shares_of_the_highest_filled_state_percent": {"S 3p": 77, "O 2p": 13, "Ca 3d": 7, "the rest": 3}, "shares_of_the_lowest_empty_state_percent": {"O 2p": 12, "As 4s": 11, "Ca 3d": 6, "As 4p": 1, "the rest": 70}}, "ground_state": {"method": "r²SCAN", "program": "our DFT code", "energy_above_hull_meV_per_atom": 0, "magnetic_order": "none"}, "notes_on_the_results": {"notes": ["The rest of the states lies in shells that aren't named, such as most elements' outer s, or in no orbital, as between the atoms. At the conduction-band bottom it is so large that the named shells are a poor description. Most metals' empty p shells aren't projected on, so their neighbours' counts and shares take in part of that weight."]}, "run_times": {"this_property": ["Our DFT code, r²SCAN single point with density of states, 2 runs (41 atoms, 36 k-points, 392-point k-mesh for the density of states): 63 to 74 s each on 16 vCPUs (AMD EPYC).", "Of these, the runs added for the analysis of the shells (methods run: r²SCAN) used 17 vCPU-minutes.", "Of these, the runs added for the analysis of the band edges (methods run: r²SCAN) used 20 vCPU-minutes.", "A calculation may also rest on runs that weren't added for it."]}}